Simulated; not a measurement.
{"subject": "a clean grain boundary", "material": "C (diamond)", "boundary": "Σ9 (111)/(-1-15)[1-10] asymmetric tilt boundary", "method": "Plane-wave PAW DFT in our DFT code, at 0 K, without vibrations or spin–orbit coupling. The cell is a periodic bicrystal of 124 atoms, with two equivalent boundaries about 11 Å apart. r²SCAN relaxed its atoms (to 0.01 eV/Å, from a shaken start in place of the program's test for saddles) and its third vector, with the other two held at r²SCAN's bulk lattice. The boundary's energy is the bicrystal's excess over the perfect crystal, on the same k-points in the plane. The work of separation is the energy to part one boundary into two faces in the same repeat, so it has no plastic work and no larger reconstruction. The faces are as the cut leaves them, and may keep part of the boundary. r²SCAN relaxed the faces on a coarser mesh, and their energy is on the bicrystal's. The values in HSE06 and PBEsol are single points on r²SCAN's structures, scaled evenly to each method's own bulk volume. The bicrystal's mesh has 12 k-points (9 in HSE06), a Gaussian smearing of 0.01 eV is extrapolated to none, and the smooth cutoff's middle is 450 eV in r²SCAN, 390 eV in HSE06 and 450 eV in PBEsol. The search for lower electronic states was on for these energies.", "search": "Potentials only proposed the structures. 3,265 trials, many with annealing, varied the grains' slide and the boundary's number of atoms, in repeats of up to 2 coincidence cells. Most ran on Tersoff's and Kumagai's potentials for silicon, scaled to this lattice, and the learned potential PET-MAD ranked the best. The first two searches, which were independent, ended on the same energy. r²SCAN relaxed 2 candidates, and this is the lowest that ended soundly, or the simplest within 0.003 J/m² plus 0.7% of it. The cut is the weakest that the potential found among 120 flat and wavy ones.", "lab_check": "Our energies of semiconductors' boundaries have no lab check, as we found no usable measurement in Si or Ge.", "our_tests": "These are of samples from all our crystals. Of 62 boundaries searched again, about three times as long and from other seeds, 4 fell by 3 to 5% in energy and no other by over 1%. In 30, grains 1.7 times as thick changed the energy by 1.3% on average (at most 6.5%), and the excess volume by 0.03 Å (10% of its mean). Relaxing 13 again, with no symmetry and the program's own tolerances and test for saddles, left 12 within 0.5%, while one grain of the other transformed. On six, VASP's r²SCAN was within 3% of our DFT code's in the work of separation, and in the energy within 4%, or 0.003 J/m² for a twin of 0.02.", "doubts": ["Its work of separation is an upper bound, as a larger repeat or a further search may find a weaker cut.", "Some of these results are doubtful; see the notes after them."], "geometry": {"disorientation_deg": 38.9, "lower_grain's_directions": {"x": "[1-10]", "y": "[11-2]"}, "r²SCAN_lattice_constants_A": [3.56, 3.56, 3.56], "in_series": ["the misorientation of the (114) twin, on other planes through [1-10], at 35.3° (the plane's inclination to (114))"]}, "boundary_energy_J_m2": {"r²SCAN": 3.309, "HSE06": 3.506, "PBEsol": 3.354}, "work_of_separation_J_m2": {"r²SCAN": 7.35, "HSE06": 7.91, "PBEsol": 7.57}, "agreement": "The methods agree on the sign of the boundary's energy, and span 6% of r²SCAN's value. The methods agree on the sign of the work of separation, and span 8% of r²SCAN's value.", "in_the_RPA": {"method": "The RPA on r²SCAN's orbitals, structure and lattice, with a screening cutoff of 400 eV, beside r²SCAN on the same coarse mesh. Its convergence wasn't tested.", "mesh": [3, 2, 1], "boundary_energy_J_m2": {"RPA": 3.617, "r²SCAN": 3.306}}, "r²SCAN_plain_faces": {"about": "r²SCAN relaxed the perfect crystal's slab, 14 Å thick or more and in its smallest repeat, at the flat cut on this plane that the potential found weakest. Where the grains' planes differ, it's the mean of their two slabs. They weren't rebuilt, and here lie well above the faces that the boundary's own cut leaves. The work to those faces is the work of that cleaving less the boundary's energy.", "work_of_cleaving_the_perfect_crystal_J_m2": 12.16, "work_of_separation_to_those_faces_J_m2": 8.85}, "r²SCAN_form": {"about": "A bond joins atoms within 1.93 Å. An atom is disturbed if its nearest shells, of twelve or more atoms, lie, as a root mean square, over a tenth of the shortest bond from their places in either grain. A hole's radius is the distance from its middle to the nearest nucleus. Counts are for one boundary.", "excess_volume_A3_per_A2": 0.29, "repeat_in_coincidence_cells": 2, "repeat's_area_A2": 32.9, "the_boundary's_plane_is": "no mirror or glide plane", "disturbed_atoms_per_nm2": 97.2, "net_bonds_missing_per_nm2": 3.0, "bonds_cut_in_separation_per_nm2": 24.3, "shortest_distances_A": {"bicrystal": {"C–C": 1.45}, "bulk": {"C–C": 1.54}}, "roomiest_hole's_radius_A": {"bicrystal": 1.86, "bulk": 1.54}}, "r²SCAN_sites": {"about": "The 12 most disturbed of the boundary's unlike sites, and then the bulk's.", "columns": ["element", "height_over_the_boundary_A", "in_each_repeat", "bonds", "shortest_bond_A", "mean_bond_A", "voronoi_volume_A3", "bader_charge_e", "moment_muB"], "rows": [["C", -0.29, 1, 4, 1.56, 1.59, 6.5, -0.01, 0.0], ["C", -0.29, 1, 4, 1.56, 1.59, 6.5, -0.01, 0.0], ["C", -0.37, 1, 3, 1.45, 1.46, 7.1, -0.08, 0.49], ["C", -0.35, 1, 3, 1.45, 1.46, 7.4, -0.07, -0.49], ["C", 1.06, 1, 4, 1.56, 1.59, 6.4, -0.01, 0.0], ["C", 1.06, 1, 4, 1.55, 1.59, 6.4, -0.01, 0.0], ["C", -0.3, 1, 4, 1.56, 1.58, 6.2, 0.0, 0.0], ["C", -0.38, 1, 4, 1.54, 1.56, 5.8, -0.01, 0.0], ["C", 0.87, 1, 4, 1.53, 1.56, 5.8, 0.0, 0.0], ["C", 0.35, 1, 4, 1.46, 1.51, 5.5, 0.03, 0.0], ["C", 0.36, 1, 4, 1.46, 1.52, 5.6, 0.03, 0.0], ["C", 0.84, 1, 4, 1.54, 1.56, 5.8, 0.0, 0.0], ["C", "bulk", null, 4, 1.54, 1.54, 5.6, 0.0, 0.0]]}, "band_edges_eV": {"about": "The bicrystal's levels are of its sampled k-points alone, which can miss their extremes by tenths of an eV, and a level within about 0.05 eV of an edge can't be told from it. The grains' edges are the perfect crystal's, aligned by the potentials at the atoms in their middles, and where the grains differ, the edge nearer to midgap is taken, and their offset alone narrows the cell's gap. A level beyond its edge, or a gap wider than the crystal's, comes from that sampling or the thin grains, and means only that no level was found in the gap there.", "r²SCAN": {"gap": 1.81, "the_perfect_crystal's_gap": 4.36, "highest_filled_level_over_the_valence_edge": -0.03, "lowest_empty_level_over_the_conduction_edge": -2.49, "upper_grain's_edges_over_the_lower's": -0.08}, "HSE06": {"gap": 2.59, "the_perfect_crystal's_gap": 5.36, "highest_filled_level_over_the_valence_edge": 0.02, "lowest_empty_level_over_the_conduction_edge": -2.67, "upper_grain's_edges_over_the_lower's": -0.08}, "PBEsol": {"gap": 0.78, "the_perfect_crystal's_gap": 4.03, "highest_filled_level_over_the_valence_edge": 0.32, "lowest_empty_level_over_the_conduction_edge": -2.81, "upper_grain's_edges_over_the_lower's": -0.12}}, "r²SCAN_other_forms": [{"repeat_in_coincidence_cells": 2, "boundary_energy_J_m2": 3.467, "excess_volume_A3_per_A2": 0.32}], "r²SCAN_structure": {"about": "The relaxed bicrystal, in Cartesian Å. One boundary lies at z = 10.91, and the other at about -1.", "cell": [[5.035, 0.0, 0.0], [-1.259, 6.54, 0.0], [-1.258, -2.617, 21.825]], "atoms": ["C 1.26 0.78 0.33", "C 1.26 5.07 0.34", "C 2.53 2.85 0.34", "C -0.01 2.85 0.34", "C 3.78 5.08 0.35", "C 3.78 0.75 0.37", "C 2.52 4.34 0.83", "C 0.00 4.34 0.83", "C 2.51 0.02 0.83", "C 0.00 0.03 0.84", "C 1.26 2.18 0.92", "C 3.78 2.18 0.94", "C 2.52 4.35 2.39", "C 2.51 0.01 2.39", "C 0.00 4.35 2.39", "C 0.00 0.01 2.40", "C 1.26 2.18 2.44", "C 3.78 2.18 2.44", "C 2.52 5.82 2.90", "C 0.00 5.81 2.90", "C 1.26 3.63 2.93", "C 3.78 3.63 2.93", "C 2.52 1.45 2.94", "C 0.00 1.45 2.94", "C 2.52 5.82 4.45", "C 0.00 5.81 4.46", "C 1.26 3.64 4.46", "C 3.78 3.64 4.47", "C 2.52 1.45 4.48", "C 0.00 1.45 4.48", "C 1.26 5.09 4.97", "C -1.26 5.09 4.97", "C 0.00 2.90 4.98", "C 2.52 2.90 4.98", "C 3.78 0.73 4.99", "C 1.26 0.72 4.99", "C -1.26 5.09 6.50", "C 1.26 5.09 6.50", "C 0.00 2.91 6.52", "C 2.52 2.91 6.52", "C 3.78 0.73 6.54", "C 1.26 0.72 6.55", "C 0.00 4.36 7.00", "C 2.52 4.36 7.01", "C 0.00 -0.01 7.05", "C 2.52 -0.01 7.05", "C 3.78 2.19 7.05", "C 1.26 2.19 7.05", "C 0.00 4.36 8.50", "C 2.52 4.36 8.52", "C 0.00 -0.03 8.61", "C 2.52 -0.02 8.61", "C 3.78 2.20 8.61", "C 1.26 2.20 8.61", "C 1.26 -0.75 9.08", "C 0.00 1.46 9.10", "C 1.25 3.69 9.10", "C -1.25 3.69 9.10", "C 2.52 1.47 9.11", "C 3.78 -0.78 9.11", "C 1.26 -1.23 10.54", "C 0.00 1.41 10.55", "C 2.52 1.45 10.56", "C 2.52 5.22 10.62", "C -1.22 4.33 10.62", "C 1.22 4.33 10.62", "C 1.26 1.27 11.26", "C 3.78 1.24 11.28", "C 1.26 -0.25 11.75", "C 3.78 -0.29 11.79", "C -0.85 3.64 11.97", "C 0.85 3.65 11.98", "C 1.22 2.23 12.47", "C -1.22 2.22 12.47", "C 2.51 -0.47 12.63", "C 0.01 -0.48 12.63", "C -1.21 4.61 13.14", "C 1.21 4.62 13.15", "C 2.52 2.00 13.30", "C 0.00 1.93 13.35", "C 2.52 0.52 13.82", "C 0.00 0.49 13.84", "C 2.52 4.36 13.96", "C 0.00 4.40 14.05", "C 2.52 2.93 14.51", "C 0.00 2.93 14.54", "C 3.77 0.26 14.68", "C 1.26 0.27 14.69", "C 3.78 -1.19 15.19", "C 1.26 -1.18 15.23", "C 1.26 2.69 15.38", "C -1.26 2.69 15.38", "C -1.26 1.23 15.89", "C 1.26 1.23 15.89", "C 2.52 -1.44 16.04", "C 0.00 -1.42 16.08", "C 1.26 3.66 16.58", "C -1.26 3.66 16.59", "C 2.52 0.99 16.73", "C 0.00 0.99 16.76", "C 2.52 -0.48 17.21", "C 0.00 -0.44 17.31", "C 2.52 3.43 17.43", "C 0.00 3.40 17.45", "C 2.52 1.99 17.92", "C 0.00 1.92 17.97", "C 1.31 -0.70 18.12", "C -1.30 -0.69 18.13", "C 3.77 -2.14 18.64", "C 1.27 -2.15 18.64", "C -1.30 1.71 18.80", "C 1.29 1.70 18.80", "C 1.67 0.27 19.29", "C 3.36 0.28 19.30", "C 0.00 -2.33 19.48", "C 1.26 4.17 19.51", "C -1.26 2.68 19.99", "C 1.26 2.66 20.00", "C 1.29 -0.40 20.65", "C -1.29 -0.40 20.65", "C 0.00 -1.30 20.65", "C 0.00 2.47 20.71", "C 2.52 2.51 20.72", "C 2.52 -1.38 20.73"]}, "notes_on_the_results": {"doubts": ["The bicrystal was relaxed, and its form chosen, in an electronic state 1.05 eV above the one whose energy is given.", "In r²SCAN, HSE06 and PBEsol the bicrystal is spin-polarised.", "In r²SCAN, HSE06 and PBEsol the cleaved cell is spin-polarised."]}, "run_times": ["search for the boundary's low forms, on Tersoff's potential for silicon (in LAMMPS) and the learned potential PET-MAD, 2 runs: 745 to 977 s each on 16 vCPUs (AMD EPYC).", "search for the boundary's low forms, on Kumagai's potential for silicon (in LAMMPS) and the learned potential PET-MAD, 2 runs: 984 to 1,058 s each on 16 vCPUs (AMD EPYC, Intel Xeon).", "r²SCAN relaxation of the bulk, in our DFT code (2 atoms): 4 s on 16 vCPUs (AMD EPYC).", "r²SCAN relaxation of one form of the boundary, with single points of it and of the perfect crystal, in our DFT code, 2 runs (124 to 136 atoms): 71 to 76 s each on 16 vCPUs (AMD EPYC 9755).", "r²SCAN single points of the bicrystal and the perfect crystal, in our DFT code, 2 runs (124 to 136 atoms): 152 to 187 s each on 16 vCPUs (AMD EPYC, Intel Xeon).", "search for the weakest cut, on the learned potential PET-MAD (124 atoms): 154 s on 16 vCPUs (AMD EPYC).", "r²SCAN relaxation and single point of the cleaved cell, in our DFT code, 2 runs (42 to 124 atoms): 296 to 2,048 s each on 16 vCPUs (Intel Xeon).", "HSE06 relaxation of the bulk, in our DFT code (2 atoms): 16 s on 16 vCPUs (AMD EPYC).", "HSE06 single points of the bicrystal and the perfect crystal, in our DFT code (124 atoms): 33 s on one H100.", "HSE06 single point of the cleaved cell, in our DFT code (124 atoms): 79 s on one H100.", "PBEsol relaxation of the bulk, in our DFT code (2 atoms): 5 s on 16 vCPUs (AMD EPYC).", "PBEsol single points of the bicrystal and the perfect crystal, in our DFT code (124 atoms): 215 s on 16 vCPUs (Intel Xeon).", "PBEsol single point of the cleaved cell, in our DFT code (124 atoms): 252 s on 16 vCPUs (AMD EPYC).", "search for the perfect crystal's weakest flat cut, on the learned potential PET-MAD (14 atoms): 40 s on 8 vCPUs (AMD EPYC).", "r²SCAN relaxation and single point of the cleaved cell, in our DFT code (14 atoms): 44 s on 8 vCPUs (AMD EPYC).", "r²SCAN and RPA single points of the bicrystal and the perfect crystal, in our DFT code (124 atoms): 137 s on one H100."]}